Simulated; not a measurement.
{"property": "how strain changes a point defect's energies", "host": "α-quartz", "formula": "SiO2", "defect": "an interstitial B", "symbol": "B_i", "method": "Plane-wave PAW DFT, in a supercell of 144 sites with one k-point away from Γ, Gaussian smearing of 0.01 eV and no symmetry, at 0 K and without vibrations, dispersion or spin–orbit coupling. Each charge starts from its own lowest site, structure and spin, which a search of many sites, rebonded shapes and random moves had found in r²SCAN and HSE06, without strain. HSE06 relaxed the atoms to 0.005 eV/Å without strain, and to 0.01 at each strain of the series. DD-r²SCAN and r²SCAN each moved the atoms again, without strain. Each method has its own lattice and elastic constants, and its cutoff's middle is 510 eV in HSE06, 570 eV in DD-r²SCAN and 570 eV in r²SCAN. DD-r²SCAN is a dielectric-dependent global hybrid on r²SCAN, whose 41.7% of exact exchange is the inverse of r²SCAN's optical permittivity. G₀W₀ gives only the slope of the host's gap, on r²SCAN's orbitals and lattice and among 4×4×2 k-points, and warned that its gap or screening isn't converged. Each relaxed cell was searched for lower electronic states. A strained one starts from the unstrained structure and magnetic order, so another form may come lower under strain. Dipoles come from the stress less the perfect supercell's, averaged over the defect's own symmetry. Charged formation energies have Kumagai and Oba's correction, with r²SCAN's static permittivity and its slope in the strain. Their dipoles take the band edge's own slope, in place of the program's estimated offset.", "known_error": "Against measurements, and as a share of their mean size, HSE06 missed the volumes of 12 dopants in Si, Ge, GaAs and diamond by 20% on average, the pressure shifts of 16 levels in Si, Ge, GaAs and InP by 19%, and the traceless dipoles of 6 defects in Si and diamond by 26%, with every clear sign right. Most of those levels' shifts are largely the band's own. No other host was checked, and so no oxide or nitride.", "definitions": "Strain and stress are positive in tension. The conventional cell's a lies along x and its b in the plane of x and y, and tensors are listed as xx, yy, zz, yz, xz and xy. The elastic dipole is minus the formation energy's slope in the strain, with the atoms' chemical potentials fixed. The relaxation volume is that energy's slope in the pressure, where 1 Å³ is 6.24 meV/GPa. It's the crystal's change of volume at a fixed number of sites. An atom's listed neighbours are only its nearest, and may leave out bonds that are over about a tenth longer. A charged defect's values depend on where its electrons go, and have the Fermi level tied to the valence band's top unless they name the conduction band. Where a strain splits either edge, dipoles and slopes take its mean, while the series takes the highest valence state and the lowest conduction one. Under biaxial strain the crystal is a film on the named plane with a free face, and under uniaxial stress a bar along the named direction with free sides, both by linear elasticity. Slopes are for the printed orientation under each equivalent plane or direction. The series takes at each sign the one that lowers the energy most, as if the defect could turn. Each charge is oriented and turned by itself, so the difference of two charges' printed slopes needn't be a level's. The values hold only for the printed form and its copies under the host's symmetry. Any form on an unlike site or along an unlike bond wasn't strained, though it can lie close in energy and have slopes of the other sign.", "notes": ["In this host relaxation volumes, and the slopes that follow from them, can depend on the supercell's size. In r²SCAN a larger supercell changed 5 of 14 tested states' relaxation volumes in this host by 12 to 26%.", "At the charge -1 the added B has taken a site of O, and the atom between the sites is the O that it ousted.", "A charged state's volume from the pressure series' energies is rough in this host. A level that involves a strongly relaxed state can depend on the cell. ", "At the charge +3: The search had doubts of its own about this state, such as a rearranged host or a poor fit to a point charge.", "By the search it can also take the charge -2, at which it wasn't strained.", "The series has no value for the charge +3 at a biaxial strain of +2%, since the whole supercell distorted, so the strained host may not be stable around it.", "At a biaxial strain of +2% in HSE06, the charge +1 may have changed its form, as an atom moved 0.31 Å.", "In HSE06 the relaxation volume of the charge +3 is -14.9 Å³ by the energies at the two pressures, against -12.3 by the stress, so it's unsure or changes quickly with the volume."], "host_crystal": {"space_group": "P3_221", "a_b_c_Å": {"HSE06": [4.982, 4.982, 5.467], "DD-r²SCAN": [4.904, 4.904, 5.392], "r²SCAN": [4.919, 4.919, 5.416]}, "volume_per_atom_Å3": {"HSE06": 13.06, "DD-r²SCAN": 12.48, "r²SCAN": 12.61}, "bulk_modulus_GPa": {"HSE06": 32, "DD-r²SCAN": 36, "r²SCAN": 38}, "elastic_constants_in_HSE06_GPa": {"C11": 87, "C12": -3, "C13": 7, "C14": 20, "C24": -20, "C33": 94, "C44": 55, "C56": 20, "C66": 45}, "band_gap_eV": {"HSE06": 7.7, "DD-r²SCAN": 10.63, "r²SCAN": 6.61}, "gap_under_pressure_meV_per_GPa": {"HSE06": 105.0, "DD-r²SCAN": 129.0, "r²SCAN": 93.1, "G₀W₀": 77.2}, "dipole_to_add_per_unit_charge_for_the_conduction_band_in_HSE06_eV": [3.5, 3.5, 3.0, 0.0, 0.0, 0.0]}, "states": [{"charge": 3, "net_spin_μB": 0, "structure_in_HSE06": {"point_group_within_0.1_Å": "1", "in_words": "One B lies between the sites, with 4 O at 1.50 Å. One O has 1 B at 1.50 Å and 2 Si at 1.74 to 1.81 Å, and lies 0.50 Å from a site of O, which in the perfect crystal has 2 neighbours at a mean 1.61 Å. The host's other largest moves are O by 0.68 Å, O by 0.66 Å, O by 0.49 Å and O by 0.49 Å.", "nearest_atoms_Å": ["O 0.51 -0.43 -0.35", "B -0.51 0.43 0.35", "O -1.54 -0.24 1.20", "O 0.52 1.28 1.04", "O -1.53 1.12 -0.50", "Si 1.86 0.42 0.34", "Si 0.61 -1.78 -1.55", "O -2.82 2.47 -2.42"]}, "Bader_charges_and_volumes_in_HSE06": "B +2.42 e and 1.3 Å³; O -1.66 e and 14.2 Å³; the perfect host's O -1.68 e and 18.2 Å³; the perfect host's Si +3.35 e and 2.7 Å³", "elastic_dipole_eV": {"HSE06": [-2.6, -2.7, -1.9, 0.1, -0.2, -0.4], "DD-r²SCAN": [-2.6, -2.2, -1.4, 0.1, -0.4, -0.3], "r²SCAN": [-2.7, -1.3, -0.7, -0.1, -0.3, -0.3]}, "relaxation_volume_Å3": {"HSE06": -12.3, "DD-r²SCAN": -9.4, "r²SCAN": -7.0}, "relaxation_volume_with_the_Fermi_level_at_the_conduction_band_Å3": {"HSE06": 38.2, "DD-r²SCAN": 52.6, "r²SCAN": 37.7}, "slopes_of_the_formation_energy": {"meV_per_%_of_biaxial_strain": {"(0 0 1)": {"HSE06": 51, "DD-r²SCAN": 46, "r²SCAN": 39}}, "meV_per_%_of_strain_under_uniaxial_stress": {"[1 0 0]": {"HSE06": 24, "DD-r²SCAN": 22, "r²SCAN": 24}, "[1 1 0]": {"HSE06": 27, "DD-r²SCAN": 20, "r²SCAN": 14}, "[0 1 0]": {"HSE06": 22, "DD-r²SCAN": 16, "r²SCAN": 10}}}}, {"charge": 1, "net_spin_μB": 0, "structure_in_HSE06": {"point_group_within_0.1_Å": "1", "in_words": "One B lies between the sites, with 2 O at 1.31 Å and 1 O at 1.50 Å. One O lies between the sites, with 1 B at 1.31 Å and 1 Si at 1.63 Å. One Si lies between the sites, with 3 O at 1.61 to 1.66 Å. A site of O, which in the perfect crystal has 2 neighbours at a mean 1.61 Å, is empty, with 1 Si at 2.00 Å from its middle. A site of Si, which in the perfect crystal has 4 neighbours at a mean 1.61 Å, is empty, with 2 O at 1.49 to 1.52 Å from its middle. A site of O, which in the perfect crystal has 2 neighbours at a mean 1.61 Å, is empty, with 1 Si at 1.81 Å from its middle. In all, the count of empty sites is 4, and that of guests and atoms off their own sites 5. The host's other largest moves are O by 0.67 Å, O by 0.60 Å, O by 0.46 Å and O by 0.45 Å.", "nearest_atoms_Å": ["O -1.21 1.46 -2.71", "B 0.77 0.58 0.06", "O -0.40 0.88 -0.44", "Si 0.29 -1.82 1.40", "O 1.02 -0.43 0.85", "Si -1.77 0.89 -1.32", "O 0.08 -2.72 0.06", "O 1.98 1.43 -0.23", "O -1.19 -1.60 2.01", "Si 2.13 -1.91 2.85", "O -1.54 3.41 -4.25", "O 2.00 -3.17 3.86", "O 1.09 -4.65 5.74"]}, "elastic_dipole_eV": {"HSE06": [-5.7, 12.4, 7.0, -10.1, -2.4, -9.8], "DD-r²SCAN": [-4.6, 11.7, 7.8, -11.6, -1.9, -9.0], "r²SCAN": [-3.7, 10.4, 7.7, -11.1, -1.4, -8.1]}, "relaxation_volume_Å3": {"HSE06": 22.0, "DD-r²SCAN": 21.1, "r²SCAN": 19.1}, "relaxation_volume_with_the_Fermi_level_at_the_conduction_band_Å3": {"HSE06": 38.8, "DD-r²SCAN": 41.7, "r²SCAN": 34.0}, "slopes_of_the_formation_energy": {"meV_per_%_of_biaxial_strain": {"(0 0 1)": {"HSE06": -56, "DD-r²SCAN": -58, "r²SCAN": -49}}, "meV_per_%_of_strain_under_uniaxial_stress": {"[1 0 0]": {"HSE06": 30, "DD-r²SCAN": 21, "r²SCAN": 23}, "[1 1 0]": {"HSE06": 26, "DD-r²SCAN": 35, "r²SCAN": 36}, "[0 1 0]": {"HSE06": -136, "DD-r²SCAN": -130, "r²SCAN": -120}}}}, {"charge": -1, "net_spin_μB": 0, "structure_in_HSE06": {"point_group_within_0.1_Å": "1", "in_words": "One B has 1 O at 1.31 Å, and lies 0.51 Å from a site of O, which in the perfect crystal has 2 neighbours at a mean 1.61 Å. One O lies between the sites, with 1 B at 1.31 Å and 1 Si at 1.80 Å. The host's other largest moves are O by 0.50 Å, O by 0.41 Å, O by 0.41 Å and O by 0.39 Å.", "nearest_atoms_Å": ["O 0.20 -0.40 -0.48", "B -0.20 0.40 0.48", "Si 0.17 -1.87 -1.51", "O -0.32 -0.89 -2.73", "O 1.79 -2.05 -1.15", "O -2.37 -1.33 1.47", "O 1.77 2.33 -0.57"]}, "Bader_charges_and_volumes_in_HSE06": "B -0.26 e and 15.0 Å³; O -1.58 e and 16.1 Å³", "elastic_dipole_eV": {"HSE06": [3.6, 9.2, 3.2, -5.6, 2.2, 3.9], "DD-r²SCAN": [3.9, 11.4, 4.1, -5.6, 2.1, 3.8], "r²SCAN": [4.1, 11.8, 4.4, -5.1, 1.8, 3.4]}, "relaxation_volume_Å3": {"HSE06": 27.4, "DD-r²SCAN": 29.6, "r²SCAN": 29.3}, "relaxation_volume_with_the_Fermi_level_at_the_conduction_band_Å3": {"HSE06": 10.6, "DD-r²SCAN": 9.0, "r²SCAN": 14.4}, "slopes_of_the_formation_energy": {"meV_per_%_of_biaxial_strain": {"(0 0 1)": {"HSE06": -123, "DD-r²SCAN": -147, "r²SCAN": -149}}, "meV_per_%_of_strain_under_uniaxial_stress": {"[1 0 0]": {"HSE06": -50, "DD-r²SCAN": -43, "r²SCAN": -35}, "[1 1 0]": {"HSE06": -90, "DD-r²SCAN": -103, "r²SCAN": -105}, "[0 1 0]": {"HSE06": -35, "DD-r²SCAN": -42, "r²SCAN": -46}}}}], "levels": [{"transition": "(+3/+1)", "above_the_valence_band_eV": {"HSE06": 2.55, "DD-r²SCAN": 4.37, "r²SCAN": 1.75}, "growth_of_its_distance_from_the_valence_band_meV_per_GPa": {"HSE06": 107, "DD-r²SCAN": 95, "r²SCAN": 81}, "growth_of_its_distance_from_the_conduction_band_meV_per_GPa": {"HSE06": -2, "DD-r²SCAN": 34, "r²SCAN": 12}}, {"transition": "(+1/-1)", "above_the_valence_band_eV": {"HSE06": 4.74, "DD-r²SCAN": 6.57, "r²SCAN": 3.85}, "growth_of_its_distance_from_the_valence_band_meV_per_GPa": {"HSE06": 17, "DD-r²SCAN": 27, "r²SCAN": 32}, "growth_of_its_distance_from_the_conduction_band_meV_per_GPa": {"HSE06": 88, "DD-r²SCAN": 102, "r²SCAN": 61}}], "agreement_of_the_methods": "Each of the defect's volumes and slopes has 3 methods. Of the 22 that aren't close to zero, they differ on the sign of 1 (the shift of (+3/+1) from the conduction band), and their range is a median 26% of the largest size. They agree on the order of the charges' volumes.", "series_in_HSE06": {"hydrostatic_pressure": {"volume_change_%": [-1.5, 0.0, 1.5], "pressure_GPa": [0.52, 0.0, -0.45], "band_gap_eV": [7.754, 7.702, 7.649], "charge_+3": {"change_in_formation_energy_meV": [-36, 0, 53], "the_same_at_the_conduction_band_meV": [119, 0, -107], "mean_distance_from_B_to_its_4_nearest_O_Å": [1.5, 1.501, 1.501]}, "charge_+1": {"change_in_formation_energy_meV": [65, 0, -59], "the_same_at_the_conduction_band_meV": [116, 0, -112], "mean_distance_from_B_to_its_2_nearest_O_Å": [1.31, 1.31, 1.31]}, "charge_-1": {"change_in_formation_energy_meV": [88, 0, -82], "mean_distance_from_B_to_its_1_nearest_O_Å": [1.309, 1.31, 1.311]}, "(+3/+1)_above_the_valence_band_eV": [2.599, 2.549, 2.493], "(+1/-1)_above_the_valence_band_eV": [4.748, 4.724]}, "biaxial_strain_on_(0 0 1)": {"strain_%": [-2.0, -1.0, 0.0, 1.0, 2.0], "stress_GPa": [-1.82, -0.88, 0.0, 0.78, 1.53], "volume_change_per_unit_strain": 1.85, "band_gap_eV": [7.834, 7.768, 7.702, 7.633, 7.55], "rise_of_the_valence_top_beyond_its_mean_slope_meV": [-1, -1, 0, 4, 21], "charge_+3": {"change_in_formation_energy_meV": [-104, -52, 0, 67, null], "the_same_at_the_conduction_band_meV": [291, 145, 0, -141, null], "mean_distance_from_B_to_its_4_nearest_O_Å": [1.5, 1.5, 1.501, 1.501, null]}, "charge_+1": {"change_in_formation_energy_meV": [95, 50, 0, -52, -84], "the_same_at_the_conduction_band_meV": [227, 116, 0, -121, -236], "mean_distance_from_B_to_its_2_nearest_O_Å": [1.31, 1.31, 1.31, 1.31, 1.311]}, "charge_-1": {"change_in_formation_energy_meV": [274, 131, 0, -121, -237], "mean_distance_from_B_to_its_1_nearest_O_Å": [1.308, 1.309, 1.31, 1.311, 1.312]}, "(+3/+1)_above_the_valence_band_eV": [2.648, 2.6, 2.549, 2.489, null]}, "uniaxial_stress_along_[1 0 0]_unless_another_is_named": {"strain_%": [-1.0, 0.0, 1.0], "stress_GPa": [-0.8, 0.0, 0.8], "volume_change_per_unit_strain": 0.89, "band_gap_eV": [7.733, 7.702, 7.657], "rise_of_the_valence_top_beyond_its_mean_slope_meV": [0, 0, 13], "charge_+3": {"direction": ["[1 1 0]", null, "[0 1 0]"], "change_in_formation_energy_meV": [-27, 0, 64], "the_same_at_the_conduction_band_meV": [65, 0, -72], "mean_distance_from_B_to_its_4_nearest_O_Å": [1.501, 1.501, 1.501]}, "charge_+1": {"direction": ["[1 0 0]", null, "[0 1 0]"], "change_in_formation_energy_meV": [-21, 0, -129], "the_same_at_the_conduction_band_meV": [9, 0, -174], "mean_distance_from_B_to_its_2_nearest_O_Å": [1.31, 1.31, 1.31]}, "charge_-1": {"direction": ["[0 1 0]", null, "[1 1 0]"], "change_in_formation_energy_meV": [40, 0, -102], "mean_distance_from_B_to_its_1_nearest_O_Å": [1.309, 1.31, 1.311]}, "(+3/+1)_above_the_valence_band_eV": [2.551, 2.549, 2.452]}}, "run_times": ["HSE06 relaxation and search for lower states of the perfect supercell, in the DFT code (144 atoms): 24 s on one H200.", "HSE06 relaxation and search for lower states, in the DFT code, 4 runs (145 atoms): 22 to 23 s each on one H200.", "HSE06 relaxations and searches for lower states under strain of the perfect supercell, in the DFT code, 2 runs (144 atoms): 36 to 37 s each on one H100.", "HSE06 relaxations and searches for lower states under strain of the perfect supercell, in the DFT code, 3 runs (144 atoms): 38 to 68 s each on one H200.", "HSE06 relaxations and searches for lower states under strain, in the DFT code, 3 runs (145 atoms): 127 to 162 s each on one H200.", "DD-r²SCAN relaxation and search for lower states of the perfect supercell, in the DFT code (144 atoms): 47 s on one H200.", "DD-r²SCAN relaxation and search for lower states, in the DFT code, 3 runs (145 atoms): 35 to 42 s each on one H200.", "r²SCAN relaxation and search for lower states of the perfect supercell, in the DFT code (144 atoms): 97 s on 8 vCPUs (AMD EPYC).", "r²SCAN relaxation and search for lower states, in the DFT code, 3 runs (145 atoms): 152 to 201 s each on 8 vCPUs (Intel Xeon)."]}